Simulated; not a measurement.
{"formula": "PdAl4Si", "space_group": "I4_1/amd", "property": "plasma frequency and Fermi velocity", "method": {"name": "r²SCAN", "program": "The DFT code and BoltzTraP2 26.3.1", "known_error": "In our tests on 28 metals, its plasma frequencies missed the measured ones by 13% in the median and were mostly too high, most of all in the magnets Fe and FeSn, at 1.7 and 2.6 times the measured."}, "notes": ["BoltzTraP2 interpolated the bands from 625 irreducible k-points. The sums over the Fermi surface are at 300 K, without spin–orbit coupling. The plasma frequency is Drude's, unscreened. All electrons are taken to have one mean free path λ, which isn't calculated. Correlations that make electrons heavier are left out."], "caution": "The crystal's structure or ground state is in some doubt; see the notes after the results.", "values": {"plasma_frequency_eV": 3.89, "rms_fermi_velocity_1e5_m_per_s": 6.3, "resistivity_times_mean_free_path_1e-16_ohm_m2": 21.8, "lowest_plasma_frequency_eV": 3.87, "highest_plasma_frequency_eV": 3.93, "resistivity_times_mean_free_path_along_best_axis_1e-16_ohm_m2": 21.8, "resistivity_times_mean_free_path_along_worst_axis_1e-16_ohm_m2": 21.8}, "structure": {"origin_choice": 2, "cell": {"a": 5.936, "c": 11.829}, "sites": [["Pd", "4a", 0, 0.75, 0.125], ["Al", "16f", 0.2397, 0, 0], ["Si", "4b", 0, 0.25, 0.375]], "relaxed_in": "r²SCAN", "starting_structure": "a guess, made by putting other elements into another crystal's structure, and relaxing or resizing it with learned potentials"}, "ground_state": {"method": "r²SCAN", "program": "dft", "energy_above_hull_meV_per_atom": 4, "magnetic_order": "none"}, "notes_on_the_results": {"notes": ["The plasma frequency is 3.87 eV in the ab plane and 3.93 along c, with a root mean square of 3.89. On their own k-mesh, these sums have 0.25 states per eV and atom at the Fermi level.", "The remaining notes are on the crystal's structure and ground state.", "Learned potentials relaxed some other structures of this formula and put them higher, and DFT didn't calculate them, so one may still be lower."]}, "run_times": {"this_property": ["r²SCAN single point with band energies (12 atoms, 245 k-points, bands at 46 k-points): 12 s on 4 vCPUs (AMD EPYC).", "r²SCAN single point with band energies, 6 runs (12 atoms, 245 k-points): from 7 s (bands at 100 k-points) to 17 s (bands at 320 k-points) on 16 vCPUs (AMD EPYC), summing to 74 s.", "BoltzTraP2, band interpolation and Boltzmann transport, 4 runs (12 atoms, 7 bands): from 7 s (100 irreducible k-points) to 12 s (625 irreducible k-points) on 4 vCPUs (AMD EPYC), summing to 38 s.", "Together these used 23 vCPU-minutes."]}}